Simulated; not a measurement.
{"material": "Fd-3m MgRh₂O₄(111) on P-3m1 HfS₂(0001)", "family": "junctions of semiconductors and insulators", "design": {"substrate": "HfS2", "film": "MgRh2O4", "fit": 1}, "method": "One abrupt interface between two stoichiometric slabs in vacuum, at 0 K, with the film strained to the substrate. Indices are on the axes of each space group's standard setting. Each crystal was relaxed beforehand in r²SCAN+rVV10 in VASP. The learned potential PET-MAD ranked its faces and endings, and with D3 chose the arrangement, and but for magnetic metals and some other magnets set the film's thinning and inner displacements and each slab's far face, which DFT holds as they are. r²SCAN+rVV10 in our DFT code (PAW, 480 eV, dipole correction) relaxed up to 6 Å on each side of the interface, and the same atoms of each slab alone, for up to three pairs of endings. The values are those of the pair with the highest work of separation less the cost of its two cuts, which is the potential's less what the bare slabs gain in DFT. Band edges are those of the unstrained bulk crystals in HSE06, plus any spin–orbit shift from r²SCAN in VASP, lined up by the atoms' potentials in each slab's middle, and followed to the interface along any field there.", "check_against_measurements": {"summary": "The valence offsets were compared with published measurements on 103 pairs, whatever face was measured, and the conduction offsets on 40, many of them derived from measured gaps. They were 0.91 and 0.93 eV off (root mean square). Half of the valence offsets were within 0.38 eV, but 19 missed by over 1 eV, and the worst by 3.9 eV. Sorted afterwards, those with a face that is said to be made neutral by a partly filled plane, or with a warning of a field, did no better than predicting no change, and those with a gap of over 6 eV were about 1.2 eV off. The work and the dipole are unchecked. About a fifth of the library was added after this comparison: most of its magnets, ordered alloys and semimetals, every crystal of over 24 atoms, and those with Pr, Nd or a noble gas.", "properties": {"valence offset": {"bar": "missed, with a mean error in a change of 0.92 eV, against a bar of 0.35 and 1.76 for predicting no change", "least_change_taken_as_resolved": "0.95 eV"}, "conduction offset": {"bar": "missed, with a mean error in a change of 0.70 eV, against a bar of 0.35 and 1.42 for predicting no change", "least_change_taken_as_resolved": "0.95 eV"}}}, "known_limit": "Our DFT code often warns that a k-mesh, which is shifted off Γ, lacks the crystal's symmetry. For 107 bulk crystals with that warning, the HSE06 gaps were within 0.1 eV of VASP's. Its effect on the slabs is untested.", "warnings": ["Nothing tests how far the two crystals would react in time, or whether this interface could be grown. Other faces, endings or oxygen contents can give very different values."], "caution": "Some of these results are doubtful; see the notes after them.", "substrate": {"formula": "HfS2", "space_group": "P-3m1", "lattice_lengths_A": [3.63, 3.63, 5.885], "face": "(0001)", "cells_in_the_ending": 1, "outer_planes_before_relaxing": "S, Hf at 1.4 Å, S at 2.9 Å", "on_the_relaxed_bare_face": "each element's outermost atom lies at a depth of 0.0 Å for S and 1.4 Å for Hf", "hse06_gap_eV": 1.85, "r2scan_rvv10_gap_without_spin_orbit_coupling_eV": 1.33, "spin_orbit_coupling_included": true, "bare_ionisation_energy_eV": 6.81, "bare_electron_affinity_eV": 4.96}, "film": {"formula": "MgRh2O4", "space_group": "Fd-3m", "lattice_lengths_A": [8.526, 8.526, 8.526], "face": "(111)", "cells_in_the_ending": 2, "outer_planes_before_relaxing": "Rh, Mg₂ at 0.6 Å, O₈ at 1.3 Å, Rh₆ at 2.5 Å", "on_the_relaxed_bare_face": "each element's outermost atom lies at a depth of 0.0 Å for Rh, 1.0 Å for Mg and 1.2 Å for O", "note": "The lattice lengths are the unstrained crystal's, and the bare levels the strained film's.", "hse06_gap_eV": 3.12, "r2scan_rvv10_gap_without_spin_orbit_coupling_eV": 1.57, "spin_orbit_coupling_included": true, "bare_ionisation_energy_eV": 5.24, "bare_electron_affinity_eV": 2.13}, "fit": "2 cells of MgRh₂O₄(111) on 6 of HfS₂(0001), with [1-10] along [1-100], in 68.5 Å² and 212 atoms; the film is strained by +4.3% and +4.3% in the plane and −3.7% along its normal", "values": {"valence_offset_eV": 0.39, "conduction_offset_eV": 1.66, "work_of_separation_J_per_m2": 1.1, "shortest_distance_across_A": 2.32, "interface_dipole_eV": -1.17, "alignment": "staggered (type II), with the lower conduction edge in HfS₂ and the higher valence edge in MgRh₂O₄"}, "standard_errors": {}, "definitions": {"valence_offset_eV": "The film's valence edge less the substrate's.", "conduction_offset_eV": "The film's conduction edge less the substrate's.", "work_of_separation_J_per_m2": "The energy to part the interface into two relaxed slabs, with the film still strained.", "shortest_distance_across_A": "The shortest distance between an atom of the substrate and one of the film.", "interface_dipole_eV": "How far joining raises the film's levels against the substrate's, from where a common vacuum level puts them."}, "search": ["the learned potential PET-MAD, with D3's dispersion, relaxed 32 placings, and has a work of separation of 1.22 J/m² for this one", "HfS₂ ends, before relaxing and in one cell of its face, in S, Hf at 1.4 Å, S at 2.9 Å", "MgRh₂O₄(111) is made neutral by a partly filled outer plane, and ends, before relaxing and in 2 cells of its face, in Rh, Mg₂ at 0.6 Å, O₈ at 1.3 Å, Rh₆ at 2.5 Å"], "other_endings": [], "bonding": "shortest distance across 2.32 Å (Rh–S, the film's atom first); contacts within 1.17 times their covalent radii and 0.7 Å of both atoms' shortest: Rh–S 2.9 per nm² at 2.32–2.33 Å, Rh–Hf 1.5 per nm² at 2.61 Å, Mg–S 2.9 per nm² at 2.71–2.77 Å", "structure": {"cell_A": [[0.0, 6.287, 0.0], [-10.889, 0.0, 0.0], [0.0, 0.0, 60.48]], "symbols": "S Hf S S Hf S S Hf S S Hf S S Hf S S Hf S S Hf S S Hf S S Hf S S Hf S S Hf S S Hf S S Hf S S Hf S S Hf S S Hf S S Hf S S Hf S S Hf S S Hf S S Hf S S Hf S S Hf S S Hf S Rh Mg Mg O O O O O O O O Rh Rh Rh Rh Rh Rh O O O O O O O O Mg Mg Rh Rh Mg Mg O O O O O O O O Rh Rh Rh Rh Rh Rh O O O O O O O O Mg Mg Rh Rh Mg Mg O O O O O O O O Rh Rh Rh Rh Rh Rh O O O O O O O O Mg Mg Rh Rh Mg Mg O O O O O O O O Rh Rh Rh Rh Rh Rh O O O O O O O O Mg Mg Rh Rh Mg Mg O O O O O O O O Rh Rh Rh Rh Rh Rh O O O O O O O O Mg Mg Rh", "substrate_atoms": 72, "positions_from_the_learned_potential_A": [[-5.45, 1.04, 7.48], [-7.27, 6.27, 8.92], [-7.26, 2.09, 10.35], [-5.44, 1.05, 13.36], [-7.26, -0.0, 14.8], [-7.26, 2.1, 16.24], [-5.44, 1.05, 19.25], [-7.26, -0.0, 20.69], [-7.26, 2.1, 22.12], [-5.45, 1.03, 25.02], [-7.26, 0.02, 26.49], [-7.22, 2.07, 27.99], [-7.26, 4.18, 7.48], [-9.08, 3.13, 8.92], [-9.08, 5.23, 10.35], [-7.26, 4.19, 13.36], [-9.07, 3.14, 14.8], [-9.07, 5.24, 16.24], [-7.26, 4.19, 19.25], [-9.07, 3.14, 20.69], [-9.07, 5.24, 22.12], [-7.29, 4.18, 25.11], [-9.07, 3.17, 26.61], [-9.03, 5.3, 28.01], [-1.82, 1.04, 7.48], [-3.64, 6.27, 8.92], [-3.63, 2.09, 10.35], [-1.81, 1.05, 13.36], [-3.63, 6.29, 14.8], [-3.63, 2.1, 16.24], [-1.81, 1.05, 19.25], [-3.63, 6.29, 20.69], [-3.63, 2.1, 22.12], [-1.78, 1.06, 25.05], [-3.62, 6.28, 26.38], [-3.69, 2.07, 27.97], [-3.63, 4.18, 7.48], [-5.45, 3.13, 8.92], [-5.45, 5.23, 10.35], [-3.63, 4.19, 13.36], [-5.44, 3.14, 14.8], [-5.44, 5.24, 16.24], [-3.63, 4.19, 19.25], [-5.44, 3.14, 20.69], [-5.44, 5.24, 22.12], [-3.62, 4.16, 25.04], [-5.47, 3.11, 26.46], [-5.38, 5.18, 27.96], [-9.08, 1.04, 7.48], [-0.01, 6.27, 8.92], [-0.0, 2.09, 10.35], [-9.07, 1.05, 13.36], [0.0, 0.0, 14.8], [-0.0, 2.1, 16.24], [-9.07, 1.05, 19.25], [0.0, 0.0, 20.69], [-0.0, 2.1, 22.12], [-9.07, 1.1, 25.11], [-10.85, 0.05, 26.54], [-0.05, 2.13, 28.01], [-0.0, 4.18, 7.48], [-1.82, 3.13, 8.92], [-1.82, 5.23, 10.35], [-0.0, 4.19, 13.36], [-1.81, 3.14, 14.8], [-1.81, 5.24, 16.24], [-0.0, 4.19, 19.25], [-1.81, 3.14, 20.69], [-1.81, 5.24, 22.12], [-10.87, 4.21, 25.14], [-1.81, 3.13, 26.48], [-1.81, 5.29, 27.98], [-1.8, 3.14, 53.0], [-9.04, 3.14, 51.97], [-3.64, 6.28, 51.99], [-8.14, 4.77, 51.58], [-0.15, 3.14, 51.82], [-8.14, 1.5, 51.59], [-2.64, 1.69, 51.84], [-5.49, 6.28, 51.6], [-2.64, 4.59, 51.84], [-5.46, 3.14, 51.59], [-10.87, 6.28, 51.61], [-0.89, 4.73, 50.67], [-3.65, 3.14, 50.67], [-0.89, 1.56, 50.67], [-6.36, 1.56, 50.65], [-9.06, 6.28, 50.65], [-6.36, 4.72, 50.65], [-1.81, 3.14, 49.63], [-7.26, 6.28, 49.6], [-10.09, 1.45, 49.52], [-7.11, 3.14, 49.51], [-10.09, 4.84, 49.52], [-4.59, 4.56, 49.53], [-1.66, 6.29, 49.55], [-4.58, 1.72, 49.52], [-9.06, 3.14, 48.91], [-3.65, 6.28, 48.89], [-5.45, 3.14, 48.29], [-10.89, 6.29, 48.29], [-1.82, 3.14, 47.65], [-7.26, 6.28, 47.65], [-0.83, 4.85, 47.04], [-3.79, 3.14, 47.04], [-0.83, 1.44, 47.04], [-6.28, 1.7, 47.04], [-9.23, 6.28, 47.04], [-6.28, 4.58, 47.04], [-9.08, 3.14, 46.93], [-3.63, 6.29, 46.93], [-4.54, 4.71, 45.91], [-7.26, 3.14, 45.91], [-4.54, 1.57, 45.91], [-9.98, 1.57, 45.91], [-1.82, 0.0, 45.91], [-9.99, 4.71, 45.91], [-5.45, 3.14, 44.89], [-0.0, 6.29, 44.89], [-2.81, 1.44, 44.78], [-10.73, 3.14, 44.78], [-2.8, 4.85, 44.78], [-8.25, 4.58, 44.78], [-5.29, 6.29, 44.78], [-8.24, 1.7, 44.78], [-1.82, 3.14, 44.17], [-7.26, 6.28, 44.17], [-9.08, 3.14, 43.54], [-3.63, 6.29, 43.54], [-5.45, 3.14, 42.91], [-0.0, 6.28, 42.91], [-4.46, 4.85, 42.3], [-7.42, 3.14, 42.31], [-4.46, 1.44, 42.3], [-9.91, 1.7, 42.3], [-1.97, 6.28, 42.31], [-9.91, 4.58, 42.3], [-1.82, 3.14, 42.19], [-7.26, 6.29, 42.19], [-8.17, 4.71, 41.17], [-0.0, 3.14, 41.17], [-8.17, 1.57, 41.17], [-2.72, 1.57, 41.17], [-5.45, 0.0, 41.17], [-2.73, 4.71, 41.17], [-9.08, 3.14, 40.15], [-3.63, 6.29, 40.15], [-6.44, 1.44, 40.04], [-3.47, 3.14, 40.04], [-6.43, 4.85, 40.04], [-0.99, 4.58, 40.04], [-8.92, 6.29, 40.04], [-0.98, 1.7, 40.04], [-5.45, 3.14, 39.44], [-0.0, 6.28, 39.44], [-1.82, 3.14, 38.8], [-7.26, 6.29, 38.8], [-9.08, 3.14, 38.17], [-3.63, 6.28, 38.17], [-8.09, 4.85, 37.56], [-0.16, 3.14, 37.57], [-8.09, 1.44, 37.56], [-2.65, 1.7, 37.56], [-5.6, 6.28, 37.57], [-2.65, 4.58, 37.56], [-5.45, 3.14, 37.46], [-0.0, 6.29, 37.46], [-0.91, 4.71, 36.43], [-3.63, 3.14, 36.43], [-0.91, 1.57, 36.43], [-6.35, 1.57, 36.43], [-9.08, 0.0, 36.43], [-6.36, 4.71, 36.43], [-1.82, 3.14, 35.41], [-7.26, 6.29, 35.41], [-10.07, 1.44, 35.3], [-7.1, 3.14, 35.3], [-10.06, 4.85, 35.3], [-4.62, 4.58, 35.3], [-1.66, 6.29, 35.3], [-4.61, 1.7, 35.3], [-9.07, 3.14, 34.71], [-3.63, 6.28, 34.68], [-5.44, 3.15, 34.06], [-0.0, 6.28, 34.06], [-1.79, 3.13, 33.4], [-7.28, 0.01, 33.38], [-0.84, 4.85, 32.86], [-3.78, 3.18, 32.82], [-0.87, 1.38, 32.84], [-6.23, 1.7, 32.84], [-9.25, 0.0, 32.86], [-6.26, 4.59, 32.86], [-9.09, 3.13, 32.77], [-3.63, 0.0, 32.72], [-4.57, 4.73, 31.7], [-7.28, 3.14, 31.73], [-4.52, 1.6, 31.7], [-9.99, 1.58, 31.72], [-1.81, 6.24, 31.7], [-9.98, 4.7, 31.72], [-5.46, 3.16, 30.77], [-10.88, 6.27, 30.78], [-2.75, 1.35, 30.56], [-0.01, 3.16, 30.84], [-2.9, 4.82, 30.56], [-8.17, 4.68, 30.83], [-5.25, 0.09, 30.57], [-8.21, 1.61, 30.82], [-1.81, 3.12, 30.07], [-7.3, 0.02, 30.14], [-3.64, 6.27, 29.21]], "relaxed_positions_A": [[-5.45, 1.04, 7.48], [-7.27, 6.27, 8.92], [-7.26, 2.09, 10.35], [-5.44, 1.05, 13.36], [-7.26, 0.0, 14.8], [-7.26, 2.1, 16.24], [-5.44, 1.05, 19.25], [-7.26, 0.0, 20.69], [-7.26, 2.1, 22.12], [-5.56, 1.28, 25.14], [-7.41, 0.31, 26.53], [-7.35, 2.36, 28.01], [-7.26, 4.18, 7.48], [-9.08, 3.13, 8.92], [-9.08, 5.23, 10.35], [-7.26, 4.19, 13.36], [-9.07, 3.14, 14.8], [-9.07, 5.24, 16.24], [-7.26, 4.19, 19.25], [-9.07, 3.14, 20.69], [-9.07, 5.24, 22.12], [-7.42, 4.48, 25.14], [-9.18, 3.44, 26.66], [-9.18, 5.56, 28.06], [-1.82, 1.04, 7.48], [-3.64, 6.27, 8.92], [-3.63, 2.09, 10.35], [-1.81, 1.05, 13.36], [-3.63, 6.29, 14.8], [-3.63, 2.1, 16.24], [-1.81, 1.05, 19.25], [-3.63, 6.29, 20.69], [-3.63, 2.1, 22.12], [-1.96, 1.3, 25.15], [-3.76, 6.62, 26.72], [-3.75, 2.56, 28.0], [-3.63, 4.18, 7.48], [-5.45, 3.13, 8.92], [-5.45, 5.23, 10.35], [-3.63, 4.19, 13.36], [-5.44, 3.14, 14.8], [-5.44, 5.24, 16.24], [-3.63, 4.19, 19.25], [-5.44, 3.14, 20.69], [-5.44, 5.24, 22.12], [-3.78, 4.55, 25.11], [-5.55, 3.4, 26.46], [-5.66, 5.4, 28.03], [-9.08, 1.04, 7.48], [-0.01, 6.27, 8.92], [-0.0, 2.09, 10.35], [-9.07, 1.05, 13.36], [0.0, 0.0, 14.8], [0.0, 2.1, 16.24], [-9.07, 1.05, 19.25], [0.0, 0.0, 20.69], [0.0, 2.1, 22.12], [-9.23, 1.38, 25.17], [-11.04, 0.3, 26.6], [-0.19, 2.4, 28.02], [-0.0, 4.18, 7.48], [-1.82, 3.13, 8.92], [-1.82, 5.23, 10.35], [0.0, 4.19, 13.36], [-1.81, 3.14, 14.8], [-1.81, 5.24, 16.24], [0.0, 4.19, 19.25], [-1.81, 3.14, 20.69], [-1.81, 5.24, 22.12], [-10.98, 4.51, 25.18], [-1.99, 3.43, 26.44], [-1.9, 5.5, 28.05], [-1.66, 2.97, 53.09], [-8.91, 2.97, 52.06], [-3.5, 6.11, 52.08], [-8.01, 4.6, 51.67], [-0.01, 2.97, 51.91], [-8.0, 1.33, 51.67], [-2.5, 1.52, 51.93], [-5.36, 6.11, 51.68], [-2.5, 4.41, 51.93], [-5.32, 2.97, 51.68], [-10.73, 6.11, 51.7], [-0.75, 4.55, 50.76], [-3.51, 2.97, 50.76], [-0.76, 1.39, 50.76], [-6.22, 1.39, 50.74], [-8.92, 6.11, 50.73], [-6.22, 4.55, 50.74], [-1.68, 2.97, 49.72], [-7.12, 6.11, 49.69], [-9.95, 1.28, 49.61], [-6.97, 2.97, 49.6], [-9.95, 4.66, 49.61], [-4.45, 4.39, 49.61], [-1.52, 6.11, 49.64], [-4.45, 1.55, 49.61], [-8.92, 2.97, 49.0], [-3.51, 6.11, 48.98], [-5.31, 2.97, 48.38], [-10.75, 6.11, 48.37], [-1.68, 2.97, 47.73], [-7.12, 6.11, 47.73], [-0.69, 4.67, 47.13], [-3.65, 2.97, 47.13], [-0.69, 1.27, 47.13], [-6.14, 1.53, 47.13], [-9.09, 6.11, 47.13], [-6.14, 4.41, 47.13], [-8.94, 2.97, 47.02], [-3.49, 6.11, 47.02], [-4.4, 4.54, 46.0], [-7.12, 2.97, 46.0], [-4.4, 1.4, 46.0], [-9.84, 1.4, 46.0], [-1.68, -0.17, 46.0], [-9.85, 4.54, 46.0], [-5.31, 2.97, 44.98], [0.14, 6.11, 44.98], [-2.67, 1.26, 44.87], [-10.59, 2.97, 44.87], [-2.66, 4.67, 44.87], [-8.11, 4.41, 44.87], [-5.15, 6.11, 44.87], [-8.1, 1.53, 44.87], [-1.68, 2.97, 44.26], [-7.12, 6.11, 44.26], [-8.94, 2.97, 43.63], [-3.49, 6.11, 43.63], [-5.31, 2.97, 43.0], [0.14, 6.11, 43.0], [-4.32, 4.67, 42.39], [-7.28, 2.97, 42.39], [-4.32, 1.27, 42.39], [-9.77, 1.53, 42.39], [-1.84, 6.11, 42.39], [-9.77, 4.41, 42.39], [-1.68, 2.97, 42.28], [-7.12, 6.11, 42.28], [-8.03, 4.54, 41.26], [0.14, 2.97, 41.26], [-8.03, 1.4, 41.26], [-2.58, 1.4, 41.26], [-5.31, -0.17, 41.26], [-2.59, 4.54, 41.26], [-8.94, 2.97, 40.24], [-3.49, 6.11, 40.24], [-6.3, 1.26, 40.13], [-3.33, 2.97, 40.13], [-6.29, 4.67, 40.13], [-0.85, 4.41, 40.13], [-8.78, 6.11, 40.13], [-0.84, 1.53, 40.13], [-5.31, 2.97, 39.52], [0.14, 6.11, 39.52], [-1.68, 2.97, 38.89], [-7.12, 6.11, 38.89], [-8.94, 2.97, 38.26], [-3.49, 6.11, 38.26], [-7.95, 4.67, 37.65], [-0.02, 2.97, 37.66], [-7.95, 1.27, 37.65], [-2.51, 1.53, 37.65], [-5.46, 6.11, 37.66], [-2.51, 4.41, 37.65], [-5.31, 2.97, 37.54], [0.14, 6.11, 37.54], [-0.77, 4.54, 36.52], [-3.49, 2.97, 36.52], [-0.77, 1.4, 36.52], [-6.21, 1.4, 36.52], [-8.94, -0.17, 36.52], [-6.22, 4.54, 36.52], [-1.68, 2.97, 35.5], [-7.12, 6.11, 35.5], [-9.93, 1.26, 35.39], [-6.96, 2.97, 35.39], [-9.92, 4.67, 35.39], [-4.48, 4.41, 35.39], [-1.52, 6.11, 35.39], [-4.47, 1.53, 35.39], [-8.94, 2.96, 34.82], [-3.49, 6.1, 34.77], [-5.31, 2.96, 34.15], [0.15, 6.1, 34.15], [-1.67, 2.95, 33.49], [-7.11, -0.21, 33.51], [-0.63, 4.63, 32.98], [-3.65, 2.91, 32.94], [-0.73, 1.21, 32.89], [-6.09, 1.48, 32.96], [-9.08, -0.27, 32.95], [-6.13, 4.39, 32.89], [-8.92, 2.88, 32.86], [-3.47, -0.27, 32.8], [-4.37, 4.44, 31.78], [-7.12, 2.89, 31.82], [-4.39, 1.33, 31.81], [-9.82, 1.32, 31.82], [-1.65, 5.97, 31.79], [-9.81, 4.44, 31.81], [-5.31, 2.88, 30.86], [-10.71, 6.01, 30.87], [-2.66, 1.01, 30.62], [0.24, 2.87, 30.93], [-2.51, 4.36, 30.93], [-8.06, 4.36, 30.87], [-5.18, -0.2, 30.74], [-8.04, 1.36, 30.93], [-1.64, 2.72, 30.28], [-7.17, -0.28, 30.27], [-3.8, 6.06, 29.26]], "largest_force_eV_per_A": 0.037}, "notes_on_the_results": {"warnings": ["In the slab of MgRh₂O₄, the elements' potentials have shifted from the bulk's by amounts that differ by 0.29 eV, and their mean places its edges.", "Alone, the slab of MgRh₂O₄ has states deep in its gap, as a face that isn't fully reconstructed does. Its bare levels, the dipole and the work may therefore be far from a real surface's, and so may the line-up where the crystals hardly bond."]}, "run_times": ["structure search with the learned potential PET-MAD and D3 (212 atoms): 656 s on 16 vCPUs (AMD EPYC).", "r²SCAN+rVV10 potentials and edges of a bulk crystal in our DFT code, 2 runs (3 to 14 atoms): 5 to 6 s each on 16 vCPUs (AMD EPYC).", "HSE06 band edges of a bulk crystal in our DFT code, 2 runs (3 to 14 atoms): 8 to 12 s each on 16 vCPUs (AMD EPYC).", "r²SCAN+rVV10 relaxation of a slab in our DFT code, 5 runs (72 to 212 atoms): 32 to 3,929 s each on 16 vCPUs (AMD EPYC).", "r²SCAN+rVV10 single point of a slab in our DFT code, 3 runs (72 to 212 atoms): 24 to 414 s each on 16 vCPUs (AMD EPYC)."]}